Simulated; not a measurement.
{"material": "Fm-3m DyH₂(111) on R-3m Sr₃V₂O₈(0001)", "family": "metals on semiconductors and insulators", "design": {"substrate": "Sr3V2O8", "film": "DyH2", "fit": 1}, "method": "One abrupt interface between two stoichiometric slabs in vacuum, at 0 K, with the film strained to the substrate. Indices are on the axes of each space group's standard setting. Each crystal was relaxed beforehand in r²SCAN+rVV10 in VASP. The learned potential PET-MAD ranked its faces and endings, and with D3 chose the arrangement, and but for magnetic metals and some other magnets set the film's thinning and inner displacements and each slab's far face, which DFT holds as they are. r²SCAN+rVV10 in our DFT code (PAW, 480 eV, dipole correction) relaxed up to 6 Å on each side of the interface, and the same atoms of each slab alone, for up to three pairs of endings. The values are those of the pair with the highest work of separation less the cost of its two cuts, which is the potential's less what the bare slabs gain in DFT. Band edges are those of the unstrained bulk crystals in HSE06, plus any spin–orbit shift from r²SCAN in VASP, lined up by the atoms' potentials in each slab's middle, and followed to the interface along any field there.", "check_against_measurements": {"summary": "The barriers were compared with published measurements on 249 pairs, whatever face was measured and with a pair's two barriers related by its measured gap, and were 0.45 eV off for electrons and 0.53 for holes (root mean square), with the largest misses on wide gaps. Their differences between two substrates under one metal beat predicting none, though for electrons only narrowly without the gaps of over 5 eV, but those between two metals on one substrate didn't: they were 0.44 eV off against 0.38, though 70% of those measured at 0.2 eV or more had the right sign. The works were compared with those of 62 pairs, mostly from liquid drops on ceramics or glass and then raised by 28% (the median by which the solid metals' calculated surface energies exceed their liquids' measured surface tensions), and were 0.76 J/m² too high on average, most of all on nitrides, SiC and diamond, and their differences were worse than predicting none (1.04 against 0.54 J/m²). The dipole is unchecked. Where two metals' barriers were calculated to differ by 0.65 eV or more, the measured difference was typically a third of that, so a ranking of metals is the calculation's, and may not hold in real contacts. The 25 electron barriers that were calculated at 0.6 eV or less, with 1.5 eV or more for holes, were 0.5 eV too low on average. About a fifth of the library was added after this comparison: most of its magnets, ordered alloys and semimetals, every crystal of over 24 atoms, and those with Pr, Nd or a noble gas. Eleven electron barriers with those metals, seven of them Cr's, were then 0.77 eV off, or 0.43 without Cr on BN, which was 2.2 eV too low. Three more were stopped unfinished.", "properties": {"electron barrier": {"bar": "missed, with an error in a change of substrate of 0.63 eV, against a bar of 0.40 and 1.31 for predicting no change", "least_change_taken_as_resolved": "0.65 eV"}, "hole barrier": {"bar": "missed, with an error in a change of substrate of 0.80 eV, against a bar of 0.40 and 1.71 for predicting no change", "least_change_taken_as_resolved": "0.8 eV"}}, "failed": {"a barrier's change between two metals on one substrate": "an error of 0.44 eV, against a bar of 0.40 and 0.38 for predicting no change", "work of separation": "an error in a change of 1.04 J/m², against a bar of 0.45 and 0.54 for predicting no change"}}, "known_limit": "Against measurements of liquid metals on crystals with a gap, this method's works of separation did worse than predicting no change. They are those of ideal, clean faces, and can be many times the measured ones, above all on diamond, SiC and nitrides. Where our DFT code holds a lanthanide's 4f shell in the core, it uses pslibrary's PAW files with an added f projector. That projector was set by agreement with VASP, so a repeat in VASP isn't wholly independent. Our DFT code often warns that a k-mesh, which is shifted off Γ, lacks the crystal's symmetry. For 107 bulk crystals with that warning, the HSE06 gaps were within 0.1 eV of VASP's. Its effect on the slabs is untested.", "warnings": ["The 4f electrons of Dy are held in the core, as for a trivalent atom, by pslibrary's PAW files with an added f projector that was set by agreement with VASP.", "Nothing tests how far the two crystals would react in time, or whether this interface could be grown. Other faces, endings or oxygen contents can give very different values."], "caution": "Some of these results are doubtful; see the notes after them.", "substrate": {"formula": "Sr3V2O8", "space_group": "R-3m", "lattice_lengths_A": [5.579, 5.579, 20.135], "face": "(0001)", "cells_in_the_ending": 1, "outer_planes_before_relaxing": "Sr, O₃ at 0.6 Å, V at 1.2 Å, SrO at 2.5 Å", "on_the_relaxed_bare_face": "each element's outermost atom lies at a depth of 0.0 Å for Sr, 0.2 Å for O and 1.0 Å for V", "hse06_gap_eV": 5.23, "r2scan_rvv10_gap_without_spin_orbit_coupling_eV": 4.06, "spin_orbit_coupling_included": true, "bare_ionisation_energy_eV": 5.38, "bare_electron_affinity_eV": 0.14}, "film": {"formula": "DyH2", "space_group": "Fm-3m", "lattice_lengths_A": [5.168, 5.168, 5.168], "face": "(111)", "cells_in_the_ending": 1, "outer_planes_before_relaxing": "H, Dy at 0.7 Å, H at 1.5 Å, H at 3.0 Å", "on_the_relaxed_bare_face": "each element's outermost atom lies at a depth of 0.0 Å for H and 0.9 Å for Dy", "note": "The lattice lengths are the unstrained crystal's, and the bare levels the strained film's.", "bare_work_function_eV": 2.97}, "fit": "7 cells of DyH₂(111) on 3 of Sr₃V₂O₈(0001), with [2-31] along [10-10], in 80.9 Å² and 201 atoms; the film is strained by −0.1% and −0.1% in the plane and +0.2% along its normal", "values": {"electron_barrier_eV": 0.52, "hole_barrier_eV": 4.71, "work_of_separation_J_per_m2": 0.63, "shortest_distance_across_A": 2.27, "interface_dipole_eV": 2.31}, "standard_errors": {"electron_barrier_eV": 0.2, "hole_barrier_eV": 0.2, "interface_dipole_eV": 0.2}, "definitions": {"electron_barrier_eV": "The substrate's conduction edge less the Fermi level.", "hole_barrier_eV": "The Fermi level less the substrate's valence edge.", "work_of_separation_J_per_m2": "The energy to part the interface into two relaxed slabs, with the film still strained.", "shortest_distance_across_A": "The shortest distance between an atom of the substrate and one of the film.", "interface_dipole_eV": "How far joining raises the film's levels against the substrate's, from where a common vacuum level puts them.", "standard_errors": "Rough allowances for tied endings, a field in a slab, charge in r²SCAN's bands or a semimetal's gap on the k-mesh. They aren't statistical, and leave out the method's own error."}, "search": ["the learned potential PET-MAD, with D3's dispersion, relaxed 32 placings, and has a work of separation of 0.83 J/m² for this one", "Sr₃V₂O₈ ends, before relaxing and in one cell of its face, in Sr, O₃ at 0.6 Å, V at 1.2 Å, SrO at 2.5 Å", "DyH₂ ends, before relaxing and in one cell of its face, in H, Dy at 0.7 Å, H at 1.5 Å, H at 3.0 Å", "the potential has no spin, and was given Y in place of Dy"], "other_endings": [], "bonding": "shortest distance across 2.27 Å (Dy–O, the film's atom first); contacts within 1.17 times their covalent radii and 0.7 Å of both atoms' shortest: Dy–O 3.7 per nm² at 2.27–2.33 Å, H–Sr 2.5 per nm² at 2.60–2.62 Å", "structure": {"cell_A": [[0.0, 9.663, 0.0], [-8.368, -4.831, 0.0], [0.0, 0.0, 44.8]], "symbols": "Sr O O O V O Sr O V O O O Sr Sr O O O V O Sr O V O O O Sr Sr O O O V O Sr O V O O O Sr Sr O O O V O Sr O V O O O Sr Sr O O O V O Sr O V O O O Sr Sr O O O V O Sr O V O O O Sr Sr O O O V O Sr O V O O O Sr Sr O O O V O Sr O V O O O Sr Sr O O O V O Sr O V O O O Sr H Dy H H Dy H H Dy H H Dy H H Dy H H Dy H H Dy H H Dy H H Dy H H Dy H H Dy H H Dy H H Dy H H Dy H H Dy H H Dy H H Dy H H Dy H H Dy H H Dy H H Dy H H Dy H H Dy H H Dy H H Dy H H Dy H H Dy H H Dy H", "substrate_atoms": 117, "positions_from_the_learned_potential_A": [[-5.68, 0.01, 6.63], [-6.92, 2.18, 7.06], [-4.07, 2.73, 7.26], [-5.95, 4.95, 6.87], [-2.84, 1.61, 7.64], [-2.6, 4.67, 8.91], [-5.74, 3.41, 9.04], [-2.69, 1.29, 9.31], [-2.8, 4.83, 10.58], [-4.18, 3.99, 11.12], [-7.0, 4.08, 11.25], [-5.65, 1.63, 11.08], [-2.79, 1.61, 11.72], [-5.58, 3.22, 13.14], [-4.18, 0.81, 13.74], [-1.4, 0.81, 13.74], [-2.79, 3.22, 13.74], [-2.79, 4.83, 14.33], [-5.58, 3.22, 15.55], [-2.79, 1.61, 15.79], [-2.79, 4.83, 16.03], [-5.58, 3.22, 17.25], [-1.4, 2.42, 17.84], [-4.18, 2.42, 17.84], [-2.79, 0.0, 17.84], [-2.79, 4.83, 18.44], [-2.79, 1.61, 19.86], [-4.17, 4.03, 20.49], [-6.9, 4.14, 20.61], [-5.55, 1.62, 20.43], [-5.54, 3.2, 21.07], [-2.55, 1.42, 22.27], [-5.59, 0.01, 22.48], [-5.37, 3.11, 22.77], [-2.71, 1.57, 23.95], [-4.06, 0.65, 24.49], [-1.28, 0.94, 24.64], [-2.89, 3.2, 24.45], [-5.54, 2.78, 25.08], [-0.1, 0.01, 6.63], [-1.34, 2.18, 7.06], [-6.86, -2.1, 7.26], [-0.37, 4.95, 6.87], [-5.63, -3.23, 7.64], [-5.39, -0.16, 8.91], [-0.16, 3.41, 9.04], [-5.48, 6.12, 9.31], [-5.58, 0.0, 10.58], [-6.97, -0.84, 11.12], [-1.42, 4.08, 11.25], [-0.07, 1.63, 11.08], [-5.58, -3.22, 11.72], [-8.37, -1.61, 13.14], [-6.97, -4.03, 13.74], [-4.18, 5.64, 13.74], [-5.58, -1.61, 13.74], [-5.58, -0.0, 14.33], [-0.0, 3.22, 15.55], [-5.58, -3.22, 15.79], [-5.58, -0.0, 16.03], [-0.0, 3.22, 17.25], [-4.18, -2.42, 17.84], [-6.97, -2.42, 17.84], [-5.58, 4.83, 17.84], [-5.58, -0.0, 18.44], [-5.58, -3.22, 19.86], [-6.89, -0.92, 20.46], [-1.34, 4.11, 20.69], [-0.05, 1.65, 20.43], [-8.32, -1.61, 21.1], [-5.51, 6.07, 23.5], [-8.28, -4.55, 22.54], [-8.05, -1.86, 22.79], [-5.5, 6.27, 25.17], [-6.5, 5.06, 25.88], [-3.9, 6.05, 25.79], [-6.06, -1.85, 25.73], [-0.26, 3.47, 25.02], [-2.89, 4.84, 6.63], [-4.13, 7.01, 7.06], [-1.28, 7.56, 7.26], [-3.16, 0.12, 6.87], [-0.05, 6.44, 7.64], [-8.18, 4.67, 8.91], [-2.95, -1.42, 9.04], [-8.27, 1.29, 9.31], [-0.01, 0.0, 10.58], [-1.39, 8.82, 11.12], [-4.21, -0.75, 11.25], [-2.86, 6.47, 11.08], [-0.0, 6.44, 11.72], [-2.79, -1.61, 13.14], [-1.39, 5.64, 13.74], [-6.97, 0.81, 13.74], [-0.0, 8.05, 13.74], [-0.0, -0.0, 14.33], [-2.79, -1.61, 15.55], [0.0, 6.44, 15.79], [-0.0, -0.0, 16.03], [-2.79, -1.61, 17.25], [-6.97, 2.42, 17.84], [-1.39, 7.25, 17.84], [-8.37, 0.0, 17.84], [-0.0, -0.0, 18.44], [-8.37, 1.61, 19.86], [-1.32, 8.72, 20.67], [-4.14, -0.76, 20.5], [-2.92, 6.44, 20.48], [-2.81, 8.02, 21.11], [-7.88, 1.32, 22.16], [-3.13, 4.96, 22.62], [-3.05, 7.83, 22.8], [-8.26, 1.57, 23.77], [-1.37, 5.69, 24.24], [-7.02, 0.76, 24.64], [-8.28, 3.22, 24.21], [-2.36, 8.14, 25.01], [-1.83, 6.98, 38.17], [-2.22, -0.61, 37.24], [-0.23, 8.37, 36.55], [-2.22, -0.61, 35.04], [-0.23, 8.36, 34.26], [-1.82, 6.98, 33.52], [-0.24, 8.35, 32.02], [-1.84, 6.95, 31.26], [-2.23, -0.63, 30.61], [-1.85, 6.92, 28.97], [-2.21, -0.58, 28.48], [-0.39, 8.32, 27.38], [-6.61, 2.84, 38.17], [-7.0, 4.91, 37.24], [-5.01, 4.23, 36.55], [-7.0, 4.91, 35.04], [-5.01, 4.22, 34.26], [-6.6, 2.84, 33.52], [-5.03, 4.25, 32.0], [-6.63, 2.86, 31.27], [-6.99, 4.93, 30.42], [-6.65, 2.87, 28.99], [-7.03, 4.89, 28.08], [-4.96, 3.98, 27.5], [-7.81, -0.61, 38.17], [-8.2, 1.46, 37.24], [-6.2, 0.78, 36.55], [-8.2, 1.46, 35.04], [-6.2, 0.77, 34.26], [-7.8, -0.61, 33.52], [-6.21, 0.78, 32.02], [-7.77, -0.61, 31.26], [-8.2, 1.46, 30.47], [-7.75, -0.6, 28.96], [-8.2, 1.46, 28.29], [-6.15, 0.93, 27.41], [-3.02, 3.53, 38.17], [-3.42, 5.6, 37.24], [-1.42, 4.92, 36.55], [-3.42, 5.6, 35.04], [-1.42, 4.91, 34.26], [-3.02, 3.53, 33.52], [-1.41, 4.91, 32.02], [-3.03, 3.56, 31.29], [-3.44, 5.61, 30.39], [-3.05, 3.61, 29.02], [-3.4, 5.6, 28.01], [-1.31, 4.78, 27.33], [-4.22, 0.08, 38.17], [-4.61, 2.15, 37.24], [-2.62, 1.47, 36.55], [-4.61, 2.15, 35.04], [-2.62, 1.46, 34.26], [-4.21, 0.08, 33.52], [-2.63, 1.46, 32.05], [-4.23, 0.06, 31.29], [-4.63, 2.16, 30.61], [-4.28, 0.01, 29.02], [-4.58, 2.11, 28.49], [-2.62, 1.46, 27.58], [-5.42, 6.29, 38.17], [-5.81, -1.3, 37.24], [-3.81, -1.98, 36.55], [-5.81, -1.3, 35.04], [-3.81, -1.99, 34.26], [-5.41, 6.29, 33.52], [-3.83, -2.01, 32.0], [-5.41, 6.29, 31.19], [-5.81, -1.32, 30.38], [-5.41, 6.3, 28.77], [-5.83, -1.28, 27.99], [-3.65, -1.8, 27.45], [-0.63, 0.77, 38.17], [-1.02, 2.84, 37.24], [-7.4, -2.67, 36.55], [-1.03, 2.84, 35.04], [-7.4, -2.68, 34.26], [-0.63, 0.77, 33.52], [-7.38, -2.68, 32.01], [-0.61, 0.76, 31.3], [-1.02, 2.85, 30.61], [-0.57, 0.75, 29.04], [-1.07, 2.82, 28.49], [-7.63, -2.63, 27.52]], "relaxed_positions_A": [[-5.68, 0.01, 6.63], [-6.92, 2.18, 7.06], [-4.07, 2.73, 7.26], [-5.95, 4.95, 6.87], [-2.84, 1.61, 7.64], [-2.6, 4.67, 8.91], [-5.74, 3.41, 9.04], [-2.69, 1.29, 9.31], [-2.8, 4.83, 10.58], [-4.18, 3.99, 11.12], [-7.0, 4.08, 11.25], [-5.65, 1.63, 11.08], [-2.79, 1.61, 11.72], [-5.58, 3.22, 13.14], [-4.18, 0.81, 13.74], [-1.4, 0.81, 13.74], [-2.79, 3.22, 13.74], [-2.79, 4.83, 14.33], [-5.58, 3.22, 15.55], [-2.79, 1.61, 15.79], [-2.79, 4.83, 16.03], [-5.58, 3.22, 17.25], [-1.4, 2.42, 17.84], [-4.18, 2.42, 17.84], [-2.79, 0.0, 17.84], [-2.79, 4.83, 18.44], [-2.79, 1.61, 19.86], [-4.13, 3.98, 20.47], [-6.86, 4.17, 20.56], [-5.57, 1.62, 20.38], [-5.53, 3.19, 21.04], [-2.53, 1.4, 22.23], [-5.59, 0.01, 22.49], [-5.38, 3.08, 22.73], [-2.7, 1.56, 23.91], [-4.04, 0.63, 24.44], [-1.26, 0.94, 24.6], [-2.9, 3.18, 24.41], [-5.55, 2.78, 25.12], [-0.1, 0.01, 6.63], [-1.34, 2.18, 7.06], [-6.86, -2.1, 7.26], [-0.37, 4.95, 6.87], [-5.63, -3.23, 7.64], [-5.39, -0.16, 8.91], [-0.16, 3.41, 9.04], [-5.48, 6.12, 9.31], [-5.58, 0.0, 10.58], [-6.97, -0.84, 11.12], [-1.42, 4.08, 11.25], [-0.07, 1.63, 11.08], [-5.58, -3.22, 11.72], [-8.37, -1.61, 13.14], [-6.97, -4.03, 13.74], [-4.18, 5.64, 13.74], [-5.58, -1.61, 13.74], [-5.58, 0.0, 14.33], [0.0, 3.22, 15.55], [-5.58, -3.22, 15.79], [-5.58, 0.0, 16.03], [0.0, 3.22, 17.25], [-4.18, -2.42, 17.84], [-6.97, -2.42, 17.84], [-5.58, 4.83, 17.84], [-5.58, 0.0, 18.44], [-5.58, -3.22, 19.86], [-6.85, -0.97, 20.43], [-1.31, 4.14, 20.59], [-0.06, 1.65, 20.39], [-8.32, -1.61, 21.06], [-5.53, 6.08, 23.39], [-8.24, -4.54, 22.56], [-8.09, -1.83, 22.74], [-5.5, 6.27, 25.1], [-6.53, 5.09, 25.83], [-3.91, 5.98, 25.72], [-6.01, -1.84, 25.7], [-0.24, 3.46, 25.07], [-2.89, 4.84, 6.63], [-4.13, 7.01, 7.06], [-1.28, 7.56, 7.26], [-3.16, 0.12, 6.87], [-0.05, 6.44, 7.64], [-8.18, 4.67, 8.91], [-2.95, -1.42, 9.04], [-8.27, 1.29, 9.31], [-0.01, 0.0, 10.58], [-1.39, 8.82, 11.12], [-4.21, -0.75, 11.25], [-2.86, 6.47, 11.08], [0.0, 6.44, 11.72], [-2.79, -1.61, 13.14], [-1.39, 5.64, 13.74], [-6.97, 0.81, 13.74], [0.0, 8.05, 13.74], [0.0, 0.0, 14.33], [-2.79, -1.61, 15.55], [0.0, 6.44, 15.79], [0.0, 0.0, 16.03], [-2.79, -1.61, 17.25], [-6.97, 2.42, 17.84], [-1.39, 7.25, 17.84], [-8.37, 0.0, 17.84], [0.0, 0.0, 18.44], [-8.37, 1.61, 19.86], [-1.28, 8.67, 20.61], [-4.1, -0.72, 20.47], [-2.96, 6.44, 20.45], [-2.8, 8.02, 21.08], [-7.87, 1.29, 22.11], [-3.18, 5.0, 22.68], [-3.0, 7.83, 22.76], [-8.25, 1.55, 23.74], [-1.36, 5.68, 24.21], [-7.01, 0.75, 24.59], [-8.27, 3.2, 24.16], [-2.34, 8.12, 25.05], [-1.85, 6.97, 38.07], [-2.24, -0.62, 37.13], [-0.24, 8.36, 36.44], [-2.24, -0.62, 34.93], [-0.25, 8.35, 34.16], [-1.84, 6.97, 33.41], [-0.27, 8.36, 31.96], [-1.85, 6.93, 31.17], [-2.25, -0.64, 30.56], [-1.87, 6.94, 28.89], [-2.23, -0.58, 28.46], [-0.43, 8.32, 27.28], [-6.63, 2.83, 38.07], [-7.02, 4.9, 37.13], [-5.03, 4.22, 36.44], [-7.02, 4.9, 34.93], [-5.03, 4.21, 34.16], [-6.62, 2.83, 33.41], [-5.04, 4.25, 31.93], [-6.66, 2.87, 31.18], [-7.02, 4.93, 30.36], [-6.65, 2.88, 28.92], [-7.05, 4.9, 28.03], [-4.94, 3.93, 27.37], [-7.83, -0.62, 38.07], [-8.22, 1.45, 37.13], [-6.22, 0.77, 36.44], [-8.22, 1.45, 34.93], [-6.22, 0.76, 34.16], [-7.82, -0.62, 33.41], [-6.22, 0.8, 31.95], [-7.76, -0.59, 31.17], [-8.21, 1.46, 30.43], [-7.77, -0.6, 28.9], [-8.22, 1.48, 28.28], [-6.16, 0.97, 27.33], [-3.04, 3.52, 38.07], [-3.43, 5.59, 37.13], [-1.44, 4.91, 36.44], [-3.44, 5.59, 34.93], [-1.44, 4.9, 34.16], [-3.04, 3.52, 33.41], [-1.42, 4.91, 31.95], [-3.04, 3.56, 31.2], [-3.45, 5.6, 30.33], [-3.07, 3.61, 28.95], [-3.42, 5.61, 27.97], [-1.31, 4.78, 27.26], [-4.24, 0.07, 38.07], [-4.63, 2.14, 37.13], [-2.64, 1.46, 36.44], [-4.63, 2.14, 34.93], [-2.64, 1.45, 34.16], [-4.23, 0.07, 33.41], [-2.64, 1.47, 31.97], [-4.25, 0.07, 31.2], [-4.65, 2.17, 30.58], [-4.28, 0.02, 28.94], [-4.62, 2.13, 28.48], [-2.64, 1.47, 27.5], [-5.43, 6.28, 38.07], [-5.82, -1.31, 37.13], [-3.83, -1.99, 36.44], [-5.83, -1.31, 34.93], [-3.83, -2.0, 34.16], [-5.43, 6.28, 33.41], [-3.84, -2.01, 31.93], [-5.42, 6.3, 31.07], [-5.82, -1.31, 30.32], [-5.43, 6.31, 28.68], [-5.85, -1.27, 27.95], [-3.63, -1.74, 27.32], [-0.65, 0.76, 38.07], [-1.04, 2.83, 37.13], [-7.42, -2.68, 36.44], [-1.04, 2.83, 34.93], [-7.42, -2.69, 34.16], [-0.65, 0.76, 33.41], [-7.39, -2.68, 31.93], [-0.63, 0.76, 31.21], [-1.01, 2.85, 30.57], [-0.59, 0.78, 28.95], [-1.08, 2.85, 28.47], [-7.72, -2.59, 27.37]], "largest_force_eV_per_A": 0.054}, "notes_on_the_results": {"warnings": ["The Fermi level has reached r²SCAN's own conduction band, whose carriers hold it back, so the barriers are less sure. The edges are read just behind the relaxed atoms.", "The joined cell has rearranged, moving an atom of O in Sr₃V₂O₈ by 1.5 Å, and another search could end elsewhere."]}, "run_times": ["structure search with the learned potential PET-MAD and D3 (201 atoms): 728 s on 16 vCPUs (AMD EPYC).", "r²SCAN+rVV10 potentials and edges of a bulk crystal in our DFT code (13 atoms): 11 s on 16 vCPUs (AMD EPYC).", "HSE06 band edges of a bulk crystal in our DFT code (13 atoms): 22 s on 16 vCPUs (AMD EPYC).", "r²SCAN+rVV10 relaxation of a slab in our DFT code, 3 runs (84 to 201 atoms): 79 to 746 s each on 16 vCPUs (AMD EPYC, Intel Xeon).", "r²SCAN+rVV10 single point of a slab in our DFT code (201 atoms): 7,796 s on 16 vCPUs (Intel Xeon).", "r²SCAN+rVV10 single point of a slab in our DFT code, 2 runs (84 to 117 atoms): 60 to 126 s each on 16 vCPUs (AMD EPYC, Intel Xeon)."]}